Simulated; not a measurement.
{"material": "Cmcm SnSe(010) on F-43m TiNiSn(100)", "family": "junctions of semiconductors and insulators", "design": {"substrate": "TiNiSn", "film": "SnSe Cmcm", "fit": 1}, "method": "One abrupt interface between two stoichiometric slabs in vacuum, at 0 K, with the film strained to the substrate. Indices are on the axes of each space group's standard setting. Each crystal was relaxed beforehand in r²SCAN+rVV10 in VASP. The learned potential PET-MAD ranked its faces and endings, and with D3 chose the arrangement, and but for magnetic metals and some other magnets set the film's thinning and inner displacements and each slab's far face, which DFT holds as they are. r²SCAN+rVV10 in our DFT code (PAW, 480 eV, dipole correction) relaxed up to 6 Å on each side of the interface, and the same atoms of each slab alone, for up to three pairs of endings. The values are those of the pair with the highest work of separation less the cost of its two cuts, which is the potential's less what the bare slabs gain in DFT. Band edges are those of the unstrained bulk crystals in HSE06, plus any spin–orbit shift from r²SCAN in VASP, lined up by the atoms' potentials in each slab's middle, and followed to the interface along any field there.", "check_against_measurements": {"summary": "The valence offsets were compared with published measurements on 103 pairs, whatever face was measured, and the conduction offsets on 40, many of them derived from measured gaps. They were 0.91 and 0.93 eV off (root mean square). Half of the valence offsets were within 0.38 eV, but 19 missed by over 1 eV, and the worst by 3.9 eV. Sorted afterwards, those with a face that is said to be made neutral by a partly filled plane, or with a warning of a field, did no better than predicting no change, and those with a gap of over 6 eV were about 1.2 eV off. The work and the dipole are unchecked. About a fifth of the library was added after this comparison: most of its magnets, ordered alloys and semimetals, every crystal of over 24 atoms, and those with Pr, Nd or a noble gas.", "properties": {"valence offset": {"bar": "missed, with a mean error in a change of 0.92 eV, against a bar of 0.35 and 1.76 for predicting no change", "least_change_taken_as_resolved": "0.95 eV"}, "conduction offset": {"bar": "missed, with a mean error in a change of 0.70 eV, against a bar of 0.35 and 1.42 for predicting no change", "least_change_taken_as_resolved": "0.95 eV"}}}, "known_limit": "Our DFT code often warns that a k-mesh, which is shifted off Γ, lacks the crystal's symmetry. For 107 bulk crystals with that warning, the HSE06 gaps were within 0.1 eV of VASP's. Its effect on the slabs is untested.", "warnings": ["Nothing tests how far the two crystals would react in time, or whether this interface could be grown. Other faces, endings or oxygen contents can give very different values."], "caution": "Some of these results are doubtful; see the notes after them.", "substrate": {"formula": "TiNiSn", "space_group": "F-43m", "lattice_lengths_A": [5.893, 5.893, 5.893], "face": "(100)", "cells_in_the_ending": 2, "outer_planes_before_relaxing": "Ni, Ti₂Sn₂ at 1.5 Å, Ni₂ at 2.9 Å", "on_the_relaxed_bare_face": "each element's outermost atom lies at a depth of 0.0 Å for Ni, 1.1 Å for Sn and 1.3 Å for Ti", "hse06_gap_eV": 0.6, "r2scan_rvv10_gap_without_spin_orbit_coupling_eV": 0.54, "spin_orbit_coupling_included": true, "bare_ionisation_energy_eV": 4.63, "bare_electron_affinity_eV": 4.04}, "film": {"formula": "SnSe", "space_group": "Cmcm", "lattice_lengths_A": [4.255, 11.738, 4.228], "face": "(010)", "cells_in_the_ending": 1, "outer_planes_before_relaxing": "SnSe, SnSe at 2.8 Å", "on_the_relaxed_bare_face": "each element's outermost atom lies at a depth of 0.0 Å for Sn and 0.3 Å for Se", "note": "The lattice lengths are the unstrained crystal's, and the bare levels the strained film's.", "hse06_gap_eV": 0.49, "r2scan_rvv10_gap_without_spin_orbit_coupling_eV": 0.32, "spin_orbit_coupling_included": true, "bare_ionisation_energy_eV": 4.39, "bare_electron_affinity_eV": 3.9}, "fit": "2 cells of SnSe(010) on 2 of TiNiSn(100), with [10-1] along [001], in 34.7 Å² and 80 atoms; the film is strained by −1.5% and −2.1% in the plane and +1.0% along its normal", "values": {"valence_offset_eV": 0.21, "conduction_offset_eV": 0.1, "work_of_separation_J_per_m2": 1.4, "shortest_distance_across_A": 2.38, "interface_dipole_eV": -0.04, "alignment": "between types I and II, as the two conduction edges are nearly level"}, "standard_errors": {}, "definitions": {"valence_offset_eV": "The film's valence edge less the substrate's.", "conduction_offset_eV": "The film's conduction edge less the substrate's.", "work_of_separation_J_per_m2": "The energy to part the interface into two relaxed slabs, with the film still strained.", "shortest_distance_across_A": "The shortest distance between an atom of the substrate and one of the film.", "interface_dipole_eV": "How far joining raises the film's levels against the substrate's, from where a common vacuum level puts them."}, "search": ["the learned potential PET-MAD, with D3's dispersion, relaxed 32 placings, and has a work of separation of 1.38 J/m² for this one", "TiNiSn(100) is made neutral by a partly filled outer plane, and ends, before relaxing and in 2 cells of its face, in Ni, Ti₂Sn₂ at 1.5 Å, Ni₂ at 2.9 Å", "SnSe ends, before relaxing and in one cell of its face, in SnSe, SnSe at 2.8 Å"], "other_endings": [], "bonding": "shortest distance across 2.38 Å (Se–Ni, the film's atom first); contacts within 1.17 times their covalent radii and 0.7 Å of both atoms' shortest: Se–Ni 2.9 per nm² at 2.38 Å, Sn–Ni 5.8 per nm² at 2.60–2.85 Å, Sn–Ti 5.8 per nm² at 3.01–3.04 Å", "structure": {"cell_A": [[4.167, 4.167, 0.0], [-4.167, 4.167, 0.0], [0.0, 0.0, 60.48]], "symbols": "Ni Ti Sn Ti Sn Ni Ni Ti Sn Ti Sn Ni Ni Ti Sn Ti Sn Ni Ni Ti Sn Ti Sn Ni Ni Ti Sn Ti Sn Ni Ni Ti Sn Ti Sn Ni Ni Ti Sn Ti Sn Ni Ni Ti Sn Ti Sn Ni Sn Se Se Sn Sn Se Se Sn Sn Se Se Sn Sn Se Se Sn Sn Se Se Sn Sn Se Se Sn Sn Se Se Sn Sn Se Se Sn", "substrate_atoms": 48, "positions_from_the_learned_potential_A": [[0.0, 6.25, 7.4], [-1.96, 6.26, 8.74], [-0.0, 3.99, 8.49], [1.96, 6.25, 8.74], [-0.0, 0.18, 8.49], [-2.08, 4.17, 10.08], [2.08, 4.17, 10.08], [0.0, 0.0, 11.53], [2.08, 6.25, 11.59], [0.0, 4.16, 11.53], [-2.08, 6.25, 11.59], [0.0, 6.25, 13.03], [0.0, 2.08, 13.03], [-2.08, 6.25, 14.5], [0.0, 4.17, 14.5], [-2.08, 2.08, 14.5], [0.0, 0.0, 14.5], [-2.08, 4.17, 15.98], [2.08, 4.17, 15.98], [0.0, 0.0, 17.45], [-2.08, 2.08, 17.45], [0.0, 4.17, 17.45], [2.08, 2.08, 17.45], [0.0, 6.25, 18.92], [0.0, 2.08, 18.92], [2.08, 2.08, 20.4], [0.0, 4.17, 20.4], [-2.08, 2.08, 20.4], [0.0, 0.0, 20.4], [-2.08, 4.17, 21.87], [2.08, 4.17, 21.87], [0.0, 0.0, 23.34], [-2.08, 2.08, 23.34], [0.0, 4.17, 23.34], [2.08, 2.08, 23.34], [0.0, 6.25, 24.82], [0.0, 2.08, 24.82], [2.08, 2.08, 26.28], [-0.0, 4.16, 26.28], [2.08, 6.25, 26.28], [4.16, 4.17, 26.27], [-2.09, 4.16, 27.75], [2.08, 4.18, 27.76], [-0.03, 0.04, 29.16], [1.98, 6.26, 29.27], [-0.04, 4.13, 29.21], [-2.0, 6.26, 29.26], [0.02, 2.03, 30.7], [-0.8, 2.32, 53.08], [-2.87, 4.41, 52.79], [-0.79, 2.32, 50.37], [-2.91, 4.39, 50.08], [1.31, 2.33, 47.14], [3.4, 4.42, 46.84], [1.31, 2.33, 44.41], [3.4, 4.41, 44.11], [-0.77, 2.33, 41.21], [-2.85, 4.42, 40.92], [-0.77, 2.33, 38.48], [-2.85, 4.41, 38.19], [1.08, 2.29, 35.37], [-0.7, 4.35, 34.79], [1.46, 2.26, 32.58], [3.35, 4.16, 32.11], [-0.8, 6.48, 53.08], [1.3, 4.41, 52.79], [-0.79, 6.49, 50.37], [1.25, 4.39, 50.08], [1.31, 6.5, 47.14], [-0.77, 4.42, 46.84], [1.31, 6.5, 44.41], [-0.77, 4.41, 44.11], [-0.77, 6.5, 41.21], [1.31, 4.42, 40.92], [-0.77, 6.5, 38.48], [1.31, 4.41, 38.19], [1.2, 6.4, 35.34], [3.28, 4.56, 34.8], [1.18, 6.6, 32.63], [-0.95, 4.24, 32.05]], "relaxed_positions_A": [[0.0, 6.25, 7.4], [-1.96, 6.26, 8.74], [-0.0, 3.99, 8.49], [1.96, 6.25, 8.74], [-0.0, 0.18, 8.49], [-2.08, 4.17, 10.08], [2.08, 4.17, 10.08], [0.0, 0.0, 11.53], [2.08, 6.25, 11.59], [0.0, 4.16, 11.53], [-2.08, 6.25, 11.59], [0.0, 6.25, 13.03], [0.0, 2.08, 13.03], [-2.08, 6.25, 14.5], [0.0, 4.17, 14.5], [-2.08, 2.08, 14.5], [0.0, 0.0, 14.5], [-2.08, 4.17, 15.98], [2.08, 4.17, 15.98], [0.0, 0.0, 17.45], [-2.08, 2.08, 17.45], [0.0, 4.17, 17.45], [2.08, 2.08, 17.45], [0.0, 6.25, 18.92], [0.0, 2.08, 18.92], [2.08, 2.08, 20.4], [0.0, 4.17, 20.4], [-2.08, 2.08, 20.4], [0.0, 0.0, 20.4], [-2.08, 4.17, 21.87], [2.08, 4.17, 21.87], [0.0, 0.0, 23.34], [-2.08, 2.08, 23.34], [0.0, 4.17, 23.34], [2.08, 2.08, 23.34], [0.0, 6.25, 24.82], [0.0, 2.08, 24.82], [2.08, 2.08, 26.29], [0.0, 4.17, 26.28], [2.1, 6.25, 26.29], [4.17, 4.16, 26.27], [-2.08, 4.15, 27.75], [2.08, 4.16, 27.74], [-0.05, 0.04, 29.17], [1.95, 6.24, 29.29], [-0.05, 4.08, 29.21], [-2.0, 6.25, 29.27], [0.01, 2.0, 30.68], [-0.85, 2.37, 53.13], [-2.92, 4.46, 52.84], [-0.84, 2.38, 50.42], [-2.96, 4.44, 50.13], [1.26, 2.38, 47.19], [3.35, 4.47, 46.89], [1.26, 2.39, 44.46], [3.35, 4.47, 44.16], [-0.82, 2.38, 41.27], [-2.9, 4.47, 40.97], [-0.82, 2.39, 38.54], [-2.9, 4.47, 38.24], [1.26, 2.15, 35.41], [-0.83, 4.51, 34.89], [1.33, 2.47, 32.6], [3.4, 4.14, 32.09], [-0.85, 6.54, 53.13], [1.25, 4.46, 52.84], [-0.84, 6.54, 50.42], [1.2, 4.44, 50.13], [1.26, 6.55, 47.19], [-0.82, 4.47, 46.89], [1.26, 6.55, 44.46], [-0.82, 4.47, 44.16], [-0.82, 6.55, 41.27], [1.26, 4.47, 40.97], [-0.82, 6.55, 38.54], [1.26, 4.47, 38.24], [1.22, 6.4, 35.38], [3.33, 4.56, 34.79], [1.24, 6.59, 32.66], [-0.95, 4.28, 32.1]], "largest_force_eV_per_A": 0.042}, "notes_on_the_results": {"warnings": ["Alone, the slab of TiNiSn has states deep in its gap, as a face that isn't fully reconstructed does. Its bare levels, the dipole and the work may therefore be far from a real surface's, and so may the line-up where the crystals hardly bond.", "The joined cell has next to no gap in r²SCAN, so the offsets depend on how the states there are filled."]}, "run_times": ["structure search with the learned potential PET-MAD and D3 (80 atoms): 137 s on 16 vCPUs (AMD EPYC).", "r²SCAN+rVV10 potentials and edges of a bulk crystal in our DFT code, 2 runs (3 to 4 atoms): 6 to 7 s each on 16 vCPUs (AMD EPYC).", "HSE06 band edges of a bulk crystal in our DFT code, 2 runs (3 to 4 atoms): 9 s each on 16 vCPUs (AMD EPYC, Intel Xeon).", "r²SCAN+rVV10 relaxation of a slab in our DFT code, 3 runs (32 to 80 atoms): 103 to 650 s each on 16 vCPUs (AMD EPYC, Intel Xeon).", "r²SCAN+rVV10 single point of a slab in our DFT code, 3 runs (32 to 80 atoms): 34 to 289 s each on 16 vCPUs (AMD EPYC, Intel Xeon)."]}